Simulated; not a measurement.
{"formula": "GaCr3Se5", "space_group": "C2/m", "property": "orbital make-up of the electronic states", "method": {"name": "r²SCAN, with Löwdin's projections of the states", "program": "our DFT code", "known_error": "In our tests on 61 crystals, our DFT code and VASP agreed within 0.05 eV on a centre and 1 point on a share nine times in ten, but another choice of orbitals often changes a share by 10 to 60% of itself, and typically moves a centre by 0.1 eV, or by 0.3 for an early metal's d and 0.7 for a metal's p."}, "notes": ["Our DFT code projects the states on free atoms' orbitals, made orthogonal by Löwdin's method, and our own script averages over energy, so counts and shares are approximate.", "A shell's centre is the mean energy of the middle 80% of its filled states, over all its element's atoms, and its marks are the means around their 10% and 90% points. Its count includes its share of the bonds, so a formally empty shell has one too.", "Energies are from the valence-band top, and states are counted down to −17 eV. A shell may have gaps between its marks, so its centre is a mean and needn't be a level. Weight in a distant band can pull a mark far out, and the centre too.", "The shares of the highest filled and the lowest empty state are means over any states that are degenerate with them. Those within 0.3 eV can differ, since a flatter band nearby can outweigh that state.", "The rest of the states lies in shells that aren't named, such as most elements' outer s, or in no orbital, as between the atoms. Most metals' empty p shells aren't projected on, so their neighbours' counts and shares take in part of that weight.", "These states are calculated without spin–orbit coupling, which would split Se 4p.", "The remaining notes are on the crystal's structure and ground state.", "r²SCAN can choose the wrong magnetic order, or give one to a crystal that really has none."], "caution": "The crystal's structure or ground state is in some doubt; see the notes after the results.", "values": {"filled_shells": {"Ga 4s": {"electrons_per_atom": 1.9, "centre_eV": -4.47, "lower_mark_eV": -6.5, "upper_mark_eV": -1.6}, "Ga 4p": {"electrons_per_atom": 1.0, "centre_eV": null, "lower_mark_eV": null, "upper_mark_eV": -1.3}, "Cr 3d": {"electrons_per_atom": 4.7, "centre_eV": -2.57, "lower_mark_eV": -5.1, "upper_mark_eV": -1.2}, "Se 4p": {"electrons_per_atom": 4.6, "centre_eV": -3.28, "lower_mark_eV": -5.5, "upper_mark_eV": -1.3}}, "shares_within_0.3_eV_of_the_valence_band_top_percent": {"Se 4p": 69, "Cr 3d": 23, "Ga 4s": 2, "Ga 4p": 2, "the rest": 3}, "shares_within_0.3_eV_of_the_conduction_band_bottom_percent": {"Cr 3d": 62, "Se 4p": 21, "Ga 4p": 7, "the rest": 10}, "shares_of_the_highest_filled_state_percent": {"Se 4p": 69, "Cr 3d": 23, "Ga 4s": 4, "Ga 4p": 1, "the rest": 3}, "shares_of_the_lowest_empty_state_percent": {"Cr 3d": 68, "Se 4p": 13, "Ga 4p": 8, "the rest": 11}, "other_spins_edge_below_the_valence_band_top_eV": 0.49, "other_spins_edge_above_the_conduction_band_bottom_eV": 0.74, "top_and_bottom_have_opposite_spins": false}, "structure": {"cell": {"a": 20.248, "b": 3.657, "c": 12.726, "beta": 121.9}, "sites": [["Ga", "4i", 0.2152, 0, 0.2733], ["Cr", "2a", 0, 0, 0], ["Cr", "2c", 0, 0, 0.5], ["Cr", "4i", 0.3363, 0, 0.1131], ["Cr", "4i", 0.4823, 0, 0.7227], ["Se", "4i", 0.0748, 0, 0.8902], ["Se", "4i", 0.0941, 0, 0.4226], ["Se", "4i", 0.2477, 0, 0.8823], ["Se", "4i", 0.4163, 0, 0.8456], ["Se", "4i", 0.4228, 0, 0.3489]], "relaxed_in": "r²SCAN", "starting_structure": "a guess, made by putting other elements into another crystal's structure, and relaxing or resizing it with learned potentials"}, "ground_state": {"method": "r²SCAN", "program": "our DFT code", "energy_above_hull_meV_per_atom": 90, "magnetic_order": "ferromagnetic"}, "notes_on_the_results": {"notes": ["Part of Ga 4p lies far down, among the s bands, which pull its lower mark down to −13.5 eV, and can pull its centre too, which comes out at −4.85 eV, so neither is given as a value.", "The remaining notes are on the crystal's structure and ground state.", "Calculated moments can open a gap as narrow as this crystal's in one that is really a metal, as r²SCAN's do in TaSe₂, though a real gap may also be wider."]}, "run_times": {"this_property": ["Our DFT code, r²SCAN single point with density of states (18 atoms, 8×8×8 k-mesh, 16×16×16 k-mesh for the density of states, spin-polarised): 14 min on 16 vCPUs (AMD EPYC)."]}}